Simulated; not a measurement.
{"property": "local vibrational modes of a defect", "host": "zinc-blende InP", "formula": "InP", "defect": "B on a site of In paired with an interstitial H", "symbol": "B_In–H_i", "charge": "+1", "space_group_of_the_host": "F-43m", "series": ["Local modes of an interstitial H paired with another defect, in zinc-blende InP", "Local modes of B_In–H_i in zinc-blende InP, by charge", "Local modes of B_In–H_i(+1) across hosts"], "method": "Every value is calculated by DFT, and not measured, in the plane-wave PAW program VASP 6.6.1, and is in the meta-GGA r²SCAN unless it's under another method's name. The cell has 64 sites, on the lattice of r²SCAN in our DFT code, with a shifted 2×2×2 k-mesh, a cutoff of 500 eV and the PAW files B_GW, H_GW, In_d and P_GW. Its charge has a uniform background, and its forces no correction for that. Each run began with a rough one in PBEsol, from neutral atoms, whose mismatch in charge can set off a BRMIX warning there. The form and spin that it starts from were the lowest at this charge in HSE06, in a search of many sites, shapes and spins in our DFT code, on an earlier build, in which this charge is stable for some Fermi levels. That leaves out states whose carrier spreads into the host's bands. Such a search misses a lower form in about 4% of cases. r²SCAN relaxed that start, and moved each light atom (H#2 and B#1) by ±0.02 Å along three axes. The other force constants began as the perfect supercell's in r²SCAN, with guessed springs for new bonds. Those that a local mode needs were then calculated, by further moves along it, until at least 95% of it lay along calculated moves. That analysis is by our own code. To compare methods, r²SCAN, the screened hybrid HSE06 and the GGAs PBEsol and RPBE were each set to relax the defect in a cell of 64 sites with one k-point, and to move it there along the highest of those modes, up to three (only the highest of a degenerate set), allowing for a small change in their shape. All keep that one lattice. Each method's own would change its values. A stretch's anharmonic levels solve Schrödinger's equation on r²SCAN's curve along that mode alone. That leaves out its coupling to bends, rotation and the neighbours' own motion, which matters most for H between two atoms or in a strong hydrogen bond. There is no dispersion term, spin–orbit coupling, temperature or zero-point expansion of the lattice.", "lab_check": "For modes of H, r²SCAN passed a check against 43 measured lines, mostly stretches, in Si, Ge, III–V and II–VI compounds and oxides. Taking the anharmonic fundamental where one is given, it was 3.3% off on average and 12% at worst, and its changes between defects in one host were 15% off, with the right sign in all 61 that were over 3%. Ten of those stretches have only a harmonic value, which was 5% too high on average. With the same anharmonic shifts, HSE06 was about 4% off (mostly too high), PBEsol 6% (mostly too low) and RPBE 3%. For modes of heavier atoms, r²SCAN passed a check against 45 measured lines in semiconductors, with none in an oxide. It found no mode for one. Its harmonic values of the rest were 2.0% off on average and 9% at worst, and its changes between defects in one host were 8% off, with the right sign in 269 of the 270 that were over 3%. HSE06 was about 2% off, and PBEsol and RPBE 3 to 4% too low. Over both H and heavier atoms, 45 isotope shifts were 4.6% off. Most of the measured lines were read in abstracts, reviews and tables, and no mode in a gap of the host's bands was among them.", "known_error": "No larger cell was tried in this host. In silicon, a cell of this size with this k-mesh mostly gave wavenumbers up to 3% lower than one of 216 sites, and another structure for H beside Pt or Ag. Harder PAW files at 950 eV changed 115 defects' modes by 0.5% on average and 7% at most. Moving every atom changed three defects' by at most 0.2%. A mode near a band's edge can count as local in one cell and not in another, and one can be missed if it's weakly localised, above all in a gap, or if it lies mostly on a displaced neighbour. Under 1,000 cm⁻¹ HSE06's values, which come from its forces, are now and then rough. ", "definitions": "A local mode here lies outside the perfect crystal's phonon bands (over 1% above their top, or in a gap and 2.5% clear of them), and has at least 30% of its kinetic energy on the light atoms and their neighbours. The defect's other atoms may have modes of their own, which are given apart, and only where they were calculated and lie over 2% above the bands. The point group is that of the atoms within about 3 Å of the defect, to 0.05 Å. Modes that it makes degenerate are given as one, at their mean, since the cell's shape and its k-points can split them, and can lower the point group too. Wavenumbers are harmonic unless they're called anharmonic, and are for each element's commonest isotope. Whether a mode shows in infrared absorption or Raman scattering isn't calculated. A light atom's force constants and own wavenumbers are with every other atom held, along its three principal axes, and aren't lines of a spectrum. Its quartiles are those of the wavenumbers among which its kinetic energy along that axis is shared once all atoms move. Inside the host's bands these are rough, since they rest mostly on the perfect crystal's force constants, and are no sharp lines. A small v is a vacancy.", "structure_in_r²SCAN": {"shape": "One B lies 0.73 Å from a 4-fold site of In, with 3 P at 1.97 Å and 1 H at 2.20 Å. One H lies between the sites, with 1 P at 1.42 Å. Those two atoms are 2.20 Å apart.", "point_group": "C3v", "atoms_Å": {"B#1": "0.000 0.000 0.000", "H#2": "-1.271 -1.270 1.270", "P#3": "-2.088 -2.088 2.088", "P#4": "0.866 0.868 1.548", "P#5": "-1.547 0.867 -0.868", "P#6": "0.866 -1.548 -0.868", "In#7": "-0.416 -3.456 3.456", "In#8": "-3.457 -3.456 0.418", "In#9": "-3.457 -0.418 3.456"}, "largest_force_left_eV/Å": 0.009}, "electrons_in_r²SCAN": {"net_spin_μB": 0, "least_gap_within_one_spin_at_the_k_point_eV": 1.37, "energies_of_other_net_spins_above_it_unrelaxed_with_64_sites_and_one_k_point_eV": {"2 μB": 1.44}}, "top_of_the_host's_phonon_bands_in_r²SCAN": "341 cm⁻¹, from the force constants of a perfect cell of 216 sites. Those lack the long-range field of the longest longitudinal optical waves, which may lie higher, or in a gap. Without that field a gap among the optical bands can also close, and a mode in it then isn't listed.", "local_modes": [{"r²SCAN_wavenumber_cm⁻¹": 2334, "degeneracy": 1, "lies": "584% above the host's phonon bands", "motion": "It mainly stretches P#3–H#2.", "shares_of_its_kinetic_energy": {"H#2": 0.97, "P#3": 0.03}, "moves_for_a_longest_of_1": {"H#2": "0.58 0.58 -0.58"}, "changes_of_bonds_with_those_moves": {"H#2–P#3": 1.03, "B#1–H#2": -1.0}, "direction_of_H#2's_move": "0° from a ⟨111⟩ direction", "isotopes_in_r²SCAN": [{"change": "D in place of H at H#2", "wavenumber_cm⁻¹": 1677, "shift_cm⁻¹": -657.4, "ratio_of_H's_to_D's": 1.392}], "anharmonic_in_r²SCAN": {"fundamental_cm⁻¹": 2198, "change_from_the_harmonic_%": -5.9, "first_overtone_cm⁻¹": 4250, "fundamental_with_D_cm⁻¹": 1607, "ratio_of_H's_to_D's": 1.368, "change_in_P#3–H#2_in_Å_and_energy_in_eV": ["-0.310 1.679", "-0.155 0.313", "0.000 0.000", "0.155 0.176", "0.310 0.528", "0.464 0.892", "0.619 1.184"]}, "by_method_with_64_sites_and_one_k_point_cm⁻¹": {"r²SCAN": 2360, "HSE06": 2385, "PBEsol": 2198, "RPBE": 2276}, "methods'_range_as_%_of_their_mean": 8.1}, {"r²SCAN_wavenumber_cm⁻¹": 636, "degeneracy": 2, "split_in_this_cell_into_cm⁻¹": [636, 636], "lies": "86% above the host's phonon bands", "shares_of_its_kinetic_energy": {"B#1": 0.83, "P#4": 0.05, "P#5": 0.05, "P#6": 0.05}, "isotopes_in_r²SCAN": [{"change": "¹⁰B in place of ¹¹B at B#1", "wavenumber_cm⁻¹": 662, "shift_cm⁻¹": 25.7}], "by_method_with_64_sites_and_one_k_point_cm⁻¹": {"r²SCAN": 642, "HSE06": 653, "PBEsol": 646, "RPBE": 663}, "methods'_range_as_%_of_their_mean": 3.2}, {"r²SCAN_wavenumber_cm⁻¹": 564, "degeneracy": 2, "split_in_this_cell_into_cm⁻¹": [565, 562], "lies": "65% above the host's phonon bands", "motion": "H#2 moves across its bond to P#3: a bend, or wag.", "shares_of_its_kinetic_energy": {"H#2": 0.92, "P#3": 0.06}, "isotopes_in_r²SCAN": [{"change": "D in place of H at H#2", "wavenumber_cm⁻¹": 420, "shift_cm⁻¹": -143.0, "ratio_of_H's_to_D's": 1.34}], "by_method_with_64_sites_and_one_k_point_cm⁻¹": {"r²SCAN": 567, "HSE06": 585, "PBEsol": 563, "RPBE": 566}, "methods'_range_as_%_of_their_mean": 3.8}, {"r²SCAN_wavenumber_cm⁻¹": 401, "degeneracy": 1, "lies": "17% above the host's phonon bands", "shares_of_its_kinetic_energy": {"B#1": 0.79, "P#4": 0.07, "P#5": 0.07, "P#6": 0.07}, "moves_for_a_longest_of_1": {"B#1": "0.58 0.58 -0.58", "P#4": "-0.07 -0.07 0.14", "P#5": "-0.14 -0.07 0.07", "P#6": "-0.07 -0.14 0.07"}, "changes_of_bonds_with_those_moves": {"B#1–H#2": 1.04}, "direction_of_B#1's_move": "0° from a ⟨111⟩ direction", "isotopes_in_r²SCAN": [{"change": "¹⁰B in place of ¹¹B at B#1", "wavenumber_cm⁻¹": 417, "shift_cm⁻¹": 15.7}]}, {"r²SCAN_wavenumber_cm⁻¹": 369, "degeneracy": 1, "lies": "8% above the host's phonon bands", "motion": "It's mostly a motion of other atoms, with under a tenth of its kinetic energy on H#2 and B#1.", "shares_of_its_kinetic_energy": {"P#4": 0.3, "P#5": 0.3, "P#6": 0.3, "B#1": 0.03}, "moves_for_a_longest_of_1": {"B#1": "-0.28 -0.28 0.29", "P#3": "-0.02 -0.03 0.06", "P#4": "0.42 0.40 0.82", "P#5": "-0.81 0.41 -0.41", "P#6": "0.41 -0.80 -0.41"}, "changes_of_bonds_with_those_moves": {"B#1–P#6": 1.02, "B#1–P#4": 1.02, "B#1–P#5": 1.02, "B#1–H#2": -0.49}, "isotopes_in_r²SCAN": [{"change": "¹⁰B in place of ¹¹B at B#1", "wavenumber_cm⁻¹": 369, "shift_cm⁻¹": 0.3}]}, {"r²SCAN_wavenumber_cm⁻¹": 267, "degeneracy": 1, "lies": "in the gap between the host's phonon bands, from 179 to 295 cm⁻¹", "motion": "It's mostly a motion of other atoms, with under a tenth of its kinetic energy on H#2 and B#1.", "shares_of_its_kinetic_energy": {"P#6": 0.28, "P#4": 0.28, "P#5": 0.28}, "moves_for_a_longest_of_1": {"P#4": "0.69 -0.72 0.01", "P#5": "-0.01 0.69 0.71", "P#6": "-0.70 0.02 -0.72"}}, {"r²SCAN_wavenumber_cm⁻¹": 253, "degeneracy": 2, "split_in_this_cell_into_cm⁻¹": [253, 253], "lies": "in the gap between the host's phonon bands, from 179 to 295 cm⁻¹", "motion": "It's mostly a motion of other atoms, with under a tenth of its kinetic energy on H#2 and B#1.", "shares_of_its_kinetic_energy": {"P#6": 0.31, "P#5": 0.29, "P#4": 0.26}}, {"r²SCAN_wavenumber_cm⁻¹": 242, "degeneracy": 1, "lies": "in the gap between the host's phonon bands, from 179 to 295 cm⁻¹", "shares_of_its_kinetic_energy": {"P#4": 0.23, "P#5": 0.18, "P#6": 0.15, "B#1": 0.14, "P#3": 0.09}, "moves_for_a_longest_of_1": {"B#1": "0.55 0.57 -0.61", "H#2": "-0.28 -0.25 0.28", "P#3": "-0.28 -0.26 0.27", "P#4": "0.43 0.45 -0.44", "P#5": "0.35 0.39 -0.43", "P#6": "0.33 0.34 -0.40", "In#8": "0.04 0.04 -0.01", "In#9": "0.04 0.01 -0.04"}, "changes_of_bonds_with_those_moves": {"B#1–H#2": 1.47}, "isotopes_in_r²SCAN": [{"change": "¹⁰B in place of ¹¹B at B#1", "wavenumber_cm⁻¹": 244, "shift_cm⁻¹": 1.5}]}, {"r²SCAN_wavenumber_cm⁻¹": 224, "degeneracy": 1, "lies": "in the gap between the host's phonon bands, from 179 to 295 cm⁻¹", "motion": "It's mostly a motion of other atoms, with under a tenth of its kinetic energy on H#2 and B#1.", "shares_of_its_kinetic_energy": {"P#3": 0.63, "In#8": 0.07, "In#9": 0.07, "In#7": 0.06, "P#5": 0.02, "P#6": 0.02, "P#4": 0.02, "H#2": 0.02}, "moves_for_a_longest_of_1": {"B#1": "-0.11 -0.11 0.14", "H#2": "-0.56 -0.59 0.57", "P#3": "-0.57 -0.58 0.57", "P#4": "-0.11 -0.10 0.10", "P#5": "-0.07 -0.12 0.13", "P#6": "-0.11 -0.07 0.14", "In#7": "-0.07 0.10 -0.10", "In#8": "0.12 0.12 0.06", "In#9": "0.11 -0.06 -0.11"}, "changes_of_bonds_with_those_moves": {"B#1–H#2": 0.79}, "isotopes_in_r²SCAN": [{"change": "D in place of H at H#2", "wavenumber_cm⁻¹": 222, "shift_cm⁻¹": -2.3, "ratio_of_H's_to_D's": 1.01}]}, {"r²SCAN_wavenumber_cm⁻¹": 208, "degeneracy": 2, "split_in_this_cell_into_cm⁻¹": [209, 207], "lies": "in the gap between the host's phonon bands, from 179 to 295 cm⁻¹", "shares_of_its_kinetic_energy": {"P#4": 0.22, "P#6": 0.22, "P#5": 0.22, "B#1": 0.11}, "isotopes_in_r²SCAN": [{"change": "¹⁰B in place of ¹¹B at B#1", "wavenumber_cm⁻¹": 209, "shift_cm⁻¹": 1.0}]}], "light_atoms_in_r²SCAN": [{"atom": "H#2", "neighbours_Å": {"P#3": 1.417}, "principal_axes": [{"axis": "-0.58 -0.58 0.58", "force_constant_eV/Å²": 19.6, "own_wavenumber_cm⁻¹": 2298, "quartiles_cm⁻¹": [2330, 2330, 2330]}, {"axis": "0.17 0.61 0.78", "force_constant_eV/Å²": 1.12, "own_wavenumber_cm⁻¹": 551, "quartiles_cm⁻¹": [560, 560, 560]}, {"axis": "-0.80 0.55 -0.25", "force_constant_eV/Å²": 1.11, "own_wavenumber_cm⁻¹": 547, "quartiles_cm⁻¹": [560, 560, 560]}], "harmonic_zero_point_energy_saved_by_D_meV": 61}, {"atom": "B#1", "neighbours_Å": {"P#6": 1.974, "P#4": 1.974, "P#5": 1.974, "H#2": 2.201}, "principal_axes": [{"axis": "0.09 0.65 0.75", "force_constant_eV/Å²": 13.9, "own_wavenumber_cm⁻¹": 587, "quartiles_cm⁻¹": [640, 640, 640]}, {"axis": "0.81 -0.49 0.32", "force_constant_eV/Å²": 13.9, "own_wavenumber_cm⁻¹": 586, "quartiles_cm⁻¹": [640, 640, 640]}, {"axis": "0.58 0.58 -0.58", "force_constant_eV/Å²": 5.73, "own_wavenumber_cm⁻¹": 376, "quartiles_cm⁻¹": [400, 400, 400]}]}], "bonds_by_method_with_64_sites_and_one_k_point_Å": {"H#2–P#3": {"r²SCAN": 1.415, "HSE06": 1.415, "PBEsol": 1.44, "RPBE": 1.426}, "mean from B#1 to P#6, P#4 and P#5": {"r²SCAN": 1.971, "HSE06": 1.975, "PBEsol": 1.969, "RPBE": 1.966}}, "host_crystal": {"primitive_cell_Å": ["2.9534 -2.9534 0.0000", "-2.9534 0.0000 -2.9533", "2.9534 2.9534 0.0000"], "supercell_matrices": {"64 sites": [[-2, -4, -2], [-2, 0, 2], [-2, 0, -2]]}}, "run_times": ["r²SCAN relaxation, force constants and local modes, in VASP, in the small cell, on a 2×2×2 k-mesh (65 atoms): 12,333 s on 32 vCPUs (AMD EPYC).", "r²SCAN relaxation and displacements, in VASP, in the small cell (65 atoms): 2,424 s on 16 vCPUs (AMD EPYC).", "HSE06 relaxation and displacements, in VASP, in the small cell (65 atoms): 3,645 s on 32 vCPUs (AMD EPYC).", "PBEsol relaxation and displacements, in VASP, in the small cell (65 atoms): 464 s on 16 vCPUs (AMD EPYC).", "RPBE relaxation and displacements, in VASP, in the small cell (65 atoms): 444 s on 16 vCPUs (AMD EPYC).", "r²SCAN single point at another spin, in VASP, in the small cell (65 atoms): 299 s on 16 vCPUs (AMD EPYC)."]}